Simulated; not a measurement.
{"interface": "coincidence interface of Mo(110) with Ti-terminated TiN(111)", "series": ["Clean interfaces of Mo(110) with liners and caps", "Clean interfaces of conductors with Ti-terminated TiN(111)"], "method": "Plane-wave PAW r²SCAN in our DFT code, at 0 K, with a smooth cutoff centred on 510 eV. The cell is a superlattice of 175 atoms and 98 Å², with no vacuum. The wire, Mo, has its own lattice, and its partner is strained to fit. The atoms and the period were relaxed with 3×2 k-points in the plane and 0.25 eV of Gaussian smearing. The works are from single points with 6×4 k-points and 0.2 eV, extrapolated to no smearing, each with a search for lower electronic states, magnetic ones included. The superlattice's k-points are staggered along z on purpose, for which our DFT code can warn of an asymmetric mesh. A parted cell has 13 Å of vacuum and a dipole correction, and was shaken and relaxed, with the atoms at the superlattice's second interface held. No reconstruction of a bare face was searched for. r²SCAN+rVV10, PBEsol and RPBE are single points on those structures, scaled to their own volumes of Mo.", "search": "The learned potentials PET-MAD-XS and PET-MAD proposed forms of a slab, in two independent searches. They made 58 relaxations and 96 short anneals, over translations of one crystal and over the number of Mo atoms at the interface. DFT's low forms then had 4 anneals of 20 ps on another learned potential. The orientation and the partner's termination were chosen, and not searched. The interface was kept sharp, so mixing and reaction weren't tried. r²SCAN relaxed 4 of the forms. The lowest (on the finer mesh, where several were close), or a more symmetric one within 0.03 eV of it, was closed into the superlattice, whose second interface is as cut. That was relaxed again when shaken, and with the potential's likeliest vacancies and extra Mo atoms. Nothing there was over 0.05 eV lower.", "known_errors": "On the same structures of nine interfaces with small repeats and no magnetic metal, two of them with compound wires, VASP's r²SCAN (with rVV10 for one), on other k-points, gave works of separation within 0.05 J/m², and within 1.4%, of our DFT code's. In 12 interfaces with elemental wires that were drawn at random, and in five on SiO2, further anneals of twice the length, from another seed, found no form over 0.05 eV lower. No conductor's thickness was tested. A real liner is often amorphous, off its formula, oxidised or mixed with the wire, and a small cell has no widely spaced misfit dislocations.", "lab_check": "This sort missed its lab check, of works of adhesion. Differences between pairs were off by 1.35 J/m², or 143% of their measured size. Ours was the weakest of the one to three interfaces that we calculated for a pair. Those are at 0 K, and their bare faces can be far more reactive than real ones, while most measurements were made hot.", "doubts": ["Some of these results are doubtful; see the notes after them."], "works": {"about": "The work of adhesion parts the two materials, and leaves a perfect face of Mo. It's also the work of separation. The last work parts the wire itself, and leaves its 14 nearest atoms in the cell on the partner, in the nearest minimum.", "work_of_adhesion_J_m2": {"r²SCAN": 5.09, "r²SCAN+rVV10": 5.68, "PBEsol": 5.25, "RPBE": 4.44}, "work_of_parting_within_the_wire_J_m2": {"r²SCAN": 6.05, "r²SCAN+rVV10": 6.72, "PBEsol": 6.28, "RPBE": 5.29}, "weaker_cut_by_the_works_of_separation_and_of_parting": {"between the materials": ["r²SCAN", "r²SCAN+rVV10", "PBEsol", "RPBE"]}}, "r²SCAN": {"surface_cells_of_wire_and_partner": [14, 13], "angle_between_their_shortest_lattice_vectors_deg": 0.8, "wire_strain_percent": 0, "partner_principal_strains_percent": [0.2, -2.7], "wire_thickness_A": 13.5, "partner_thickness_A": 9.7, "wire_atoms_in_a_full_layer": 14, "wire_atoms_added_at_the_interface": 0, "wires_outer_layers": [{"atoms": 14, "spacing_from_the_partners_first_layer_A": 2.35}], "pairs_across_the_interface": {"Mo-N": {"shortest_A": 3.59}, "Mo-Ti": {"shortest_A": 2.71, "within_3.77_A": {"pairs_per_nm2": 51.9, "mean_A": 3.07}}}, "layers": {"the wire's first layer": {"Mo": {"atoms": 14, "bader_charge_e": -0.42, "range_of_heights_A": 0.06}}, "the partner's first layer": {"Ti": {"atoms": 13, "bader_charge_e": 1.37, "range_of_heights_A": 0.03}}, "the wire's middle": {"Mo": {"atoms": 28, "bader_charge_e": -0.01}}, "the partner's middle": {"N": {"atoms": 13, "bader_charge_e": -1.8}, "Ti": {"atoms": 26, "bader_charge_e": 1.83}}}, "work_functions_of_the_bare_faces_eV": {"wire": 4.57, "partner, as strained": 4.54}, "sum_of_the_sizes_of_the_atoms_moments_muB": {"joined": 0.0, "parted between the materials": 11.6, "parted within the wire": 0.0}, "with_more_or_fewer_of_the_wires_atoms": {"about": "These are on the relaxations' mesh, with atoms taken from or given to bulk Mo. The search's slabs have only about 8 Å of the wire, with a free face, and could slide and rebuild. The defects began in the wire's first two layers, and were relaxed with the period and the second interface held, so the two can differ.", "lowest_formation_energy_found_in_the_superlattice_eV": {"vacancy": 2.84, "extra atom": 5.13}, "lowest_slab_found_by_atoms_added_eV": {"-1": 2.95, "0": 0.0, "+1": 4.88}}}, "structure": {"about": "The superlattice's repeat, relaxed in r²SCAN, in Å. The interface is at z = 11.56, with the wire below it, and x is the wire's [-111].", "cell": [[7.276, 2.573, 0.0], [-1.819, 12.863, 0.0], [1.408, 1.398, 23.122]], "atoms": ["Mo 2.786 11.549 1.465", "Mo 5.522 11.550 1.467", "Mo 0.051 11.545 1.468", "Mo 0.982 8.977 1.471", "Mo 4.595 14.113 1.474", "Mo 3.717 8.974 1.480", "Mo 1.865 14.110 1.483", "Mo 6.449 8.972 1.492", "Mo 0.954 1.246 1.494", "Mo 5.500 3.821 1.504", "Mo 1.898 6.398 1.508", "Mo 2.776 3.824 1.516", "Mo 4.617 6.398 1.520", "Mo 0.058 3.825 1.523", "Mo -0.849 10.257 3.695", "Mo 3.696 12.829 3.697", "Mo 1.882 10.257 3.697", "Mo 4.611 10.259 3.701", "Mo 0.964 12.828 3.703", "Mo 0.063 7.687 3.707", "Mo 5.510 15.400 3.710", "Mo 2.789 7.687 3.713", "Mo 4.603 2.536 3.717", "Mo 5.517 7.687 3.719", "Mo 1.878 2.535 3.723", "Mo 0.970 5.112 3.724", "Mo 6.427 5.108 3.727", "Mo 3.699 5.110 3.727", "Mo 5.516 11.546 5.929", "Mo 2.789 11.547 5.930", "Mo 0.969 8.972 5.931", "Mo 0.063 11.547 5.935", "Mo 3.699 8.969 5.936", "Mo 6.427 8.968 5.941", "Mo 4.614 14.119 5.942", "Mo 1.877 6.396 5.947", "Mo 1.886 14.118 5.949", "Mo 4.604 6.396 5.953", "Mo 0.974 1.255 5.956", "Mo 0.057 3.825 5.957", "Mo 5.519 3.827 5.960", "Mo 2.787 3.826 5.960", "Mo 4.603 10.257 8.134", "Mo 1.886 10.258 8.135", "Mo 0.044 7.685 8.143", "Mo -0.834 10.260 8.145", "Mo 3.715 12.836 8.156", "Mo 2.767 7.684 8.158", "Mo 0.985 12.837 8.166", "Mo 5.497 7.682 8.172", "Mo 5.531 15.407 8.177", "Mo 0.955 5.107 8.182", "Mo 4.619 2.540 8.185", "Mo 3.691 5.105 8.188", "Mo 6.427 5.106 8.190", "Mo 1.886 2.536 8.190", "Mo 2.821 11.577 10.350", "Mo 0.131 11.585 10.356", "Mo 5.505 11.560 10.368", "Mo 4.696 14.155 10.377", "Mo 1.814 6.360 10.378", "Mo 6.366 8.939 10.381", "Mo 4.546 6.363 10.384", "Mo 0.928 8.970 10.386", "Mo 3.644 8.954 10.389", "Mo 1.961 14.146 10.396", "Mo 7.291 6.374 10.396", "Mo 2.773 3.816 10.405", "Mo 1.025 1.272 10.406", "Mo 5.538 3.831 10.409", "Ti 6.189 5.175 12.725", "Ti 1.813 2.598 12.725", "Ti 3.278 5.177 12.726", "Ti 4.708 2.593 12.726", "Ti 5.789 15.450 12.728", "Ti 0.351 5.176 12.731", "Ti 1.426 12.872 12.733", "Ti 4.678 7.747 12.741", "Ti 4.363 12.866 12.742", "Ti 1.710 7.742 12.751", "Ti 0.047 10.291 12.752", "Ti 3.025 10.295 12.755", "Ti 6.009 10.304 12.756", "N 3.184 6.905 13.910", "N 6.126 6.904 13.912", "N 0.230 6.901 13.913", "N 1.779 4.328 13.916", "N 4.543 9.468 13.919", "N 4.700 4.321 13.922", "N 1.578 9.461 13.926", "N 7.618 4.315 13.926", "N 2.948 12.022 13.928", "N 5.896 12.027 13.928", "N 0.012 12.019 13.929", "N 3.260 1.736 13.929", "N 4.361 14.593 13.929", "Ti 2.914 13.740 15.124", "Ti -0.017 13.743 15.124", "Ti 6.151 3.458 15.125", "Ti 5.850 13.740 15.126", "Ti 3.225 3.464 15.126", "Ti 7.574 6.042 15.127", "Ti 1.516 11.169 15.129", "Ti 4.643 6.045 15.129", "Ti 1.705 6.047 15.131", "Ti 4.464 11.173 15.133", "Ti 6.039 8.617 15.133", "Ti 3.090 8.613 15.135", "Ti 0.139 8.606 15.135", "N 3.200 5.169 16.381", "N 6.139 5.170 16.381", "N 7.532 7.741 16.382", "N 1.794 2.598 16.383", "N 4.583 7.741 16.385", "N 4.722 2.597 16.387", "N 5.828 15.457 16.390", "N 1.632 7.740 16.390", "N 1.478 12.884 16.394", "N 5.957 10.313 16.395", "N 4.408 12.883 16.396", "N 3.010 10.312 16.397", "N 0.068 10.311 16.397", "Ti 3.125 6.872 17.643", "Ti 7.450 9.439 17.644", "Ti 6.077 6.878 17.644", "Ti 4.504 9.435 17.646", "Ti 1.563 9.434 17.648", "Ti 1.749 4.310 17.648", "Ti 5.904 12.009 17.650", "Ti 4.694 4.313 17.651", "Ti 2.975 12.013 17.652", "Ti 0.048 12.019 17.653", "Ti 7.633 4.314 17.654", "Ti 4.399 14.597 17.654", "Ti 1.470 14.602 17.655", "N 0.016 13.747 18.849", "N 6.189 3.461 18.849", "N 3.259 3.461 18.850", "N 2.935 13.741 18.851", "N 7.595 6.029 18.851", "N 4.643 6.024 18.851", "N 5.852 13.734 18.855", "N 1.681 6.017 18.855", "N 1.496 11.155 18.860", "N 5.992 8.583 18.862", "N 4.421 11.150 18.865", "N 3.031 8.578 18.867", "N 7.358 11.148 18.868", "Ti 7.502 7.755 20.022", "Ti 4.521 7.745 20.024", "Ti 3.209 5.189 20.025", "Ti 1.546 7.737 20.031", "Ti 6.176 5.189 20.032", "Ti 5.861 10.306 20.041", "Ti 1.846 2.611 20.042", "Ti 4.768 2.605 20.049", "Ti 2.920 10.304 20.050", "Ti 5.852 15.462 20.052", "Ti 1.472 12.885 20.053", "Ti -0.001 10.304 20.053", "Ti 4.369 12.880 20.054", "Mo 5.072 14.217 22.370", "Mo 0.562 11.660 22.371", "Mo 2.311 14.204 22.375", "Mo 3.323 11.675 22.378", "Mo -0.437 14.193 22.389", "Mo 2.426 6.517 22.389", "Mo 6.073 11.687 22.390", "Mo 6.982 9.105 22.392", "Mo 1.534 9.121 22.399", "Mo 4.260 9.118 22.399", "Mo 5.132 6.501 22.402", "Mo 5.931 3.897 22.409", "Mo 7.820 6.482 22.423", "Mo 3.229 3.897 22.427"]}, "notes_on_the_results": {"doubts": ["For the parted cell our DFT code warned of lost_moment (in PBEsol)."]}, "run_times": ["search for the interface's forms with the learned potentials PET-MAD-XS and PET-MAD, 2 runs (147 atoms): 564 to 731 s each on 16 vCPUs (AMD EPYC).", "r²SCAN relaxation of a bulk crystal, in our DFT code, 2 runs (2 to 8 atoms): 7 to 11 s each on 8 vCPUs (AMD EPYC).", "r²SCAN relaxation, in our DFT code, 12 runs (146 to 175 atoms): 10 to 33 s each on one H200.", "anneals by molecular dynamics, and relaxations with a learned potential, and not DFT (147 atoms): 410 s on one shared H100.", "search for the second interface's translation with the learned potential PET-MAD (175 atoms): 112 s on 8 vCPUs (AMD EPYC).", "search for vacancies and extra atoms with the learned potential PET-MAD (175 atoms): 94 s on 16 vCPUs (Intel Xeon).", "r²SCAN relaxation, in our DFT code, 3 runs (175 to 176 atoms): 15 to 38 s each on one H100.", "r²SCAN single point, in our DFT code (175 atoms): 62 s on one H100.", "r²SCAN+rVV10 relaxation of a bulk crystal, in our DFT code (2 atoms): 8 s on 8 vCPUs (AMD EPYC).", "r²SCAN+rVV10 single point, in our DFT code, 3 runs (175 atoms): 55 to 245 s each on one H200.", "PBEsol relaxation of a bulk crystal, in our DFT code (2 atoms): 7 s on 8 vCPUs (AMD EPYC).", "PBEsol single point, in our DFT code, 3 runs (175 atoms): 33 to 90 s each on one H200.", "RPBE relaxation of a bulk crystal, in our DFT code (2 atoms): 9 s on 8 vCPUs (AMD EPYC).", "RPBE single point, in our DFT code, 3 runs (175 atoms): 39 to 129 s each on one H200.", "r²SCAN single point, in our DFT code, 3 runs (175 atoms): 96 to 347 s each on one H200."]}